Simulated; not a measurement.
{"material": "P2₁3 RhSi(110) on Cmce P(010)", "family": "metals on semiconductors and insulators", "design": {"substrate": "P", "film": "RhSi", "fit": 1}, "method": "One abrupt interface between two stoichiometric slabs in vacuum, at 0 K, with the film strained to the substrate. Indices are on the axes of each space group's standard setting. Each crystal was relaxed beforehand in r²SCAN+rVV10 in VASP. The learned potential PET-MAD ranked its faces and endings, and with D3 chose the arrangement, and but for magnetic metals and some other magnets set the film's thinning and inner displacements and each slab's far face, which DFT holds as they are. r²SCAN+rVV10 in our DFT code (PAW, 480 eV, dipole correction) relaxed up to 6 Å on each side of the interface, and the same atoms of each slab alone, for up to three pairs of endings. The values are those of the pair with the highest work of separation less the cost of its two cuts, which is the potential's less what the bare slabs gain in DFT. Band edges are those of the unstrained bulk crystals in HSE06, plus any spin–orbit shift from r²SCAN in VASP, lined up by the atoms' potentials in each slab's middle, and followed to the interface along any field there.", "check_against_measurements": {"summary": "The barriers were compared with published measurements on 249 pairs, whatever face was measured and with a pair's two barriers related by its measured gap, and were 0.45 eV off for electrons and 0.53 for holes (root mean square), with the largest misses on wide gaps. Their differences between two substrates under one metal beat predicting none, though for electrons only narrowly without the gaps of over 5 eV, but those between two metals on one substrate didn't: they were 0.44 eV off against 0.38, though 70% of those measured at 0.2 eV or more had the right sign. The works were compared with those of 62 pairs, mostly from liquid drops on ceramics or glass and then raised by 28% (the median by which the solid metals' calculated surface energies exceed their liquids' measured surface tensions), and were 0.76 J/m² too high on average, most of all on nitrides, SiC and diamond, and their differences were worse than predicting none (1.04 against 0.54 J/m²). The dipole is unchecked. Where two metals' barriers were calculated to differ by 0.65 eV or more, the measured difference was typically a third of that, so a ranking of metals is the calculation's, and may not hold in real contacts. The 25 electron barriers that were calculated at 0.6 eV or less, with 1.5 eV or more for holes, were 0.5 eV too low on average. About a fifth of the library was added after this comparison: most of its magnets, ordered alloys and semimetals, every crystal of over 24 atoms, and those with Pr, Nd or a noble gas. Eleven electron barriers with those metals, seven of them Cr's, were then 0.77 eV off, or 0.43 without Cr on BN, which was 2.2 eV too low. Three more were stopped unfinished.", "properties": {"electron barrier": {"bar": "missed, with an error in a change of substrate of 0.63 eV, against a bar of 0.40 and 1.31 for predicting no change", "least_change_taken_as_resolved": "0.65 eV"}, "hole barrier": {"bar": "missed, with an error in a change of substrate of 0.80 eV, against a bar of 0.40 and 1.71 for predicting no change", "least_change_taken_as_resolved": "0.8 eV"}}, "failed": {"a barrier's change between two metals on one substrate": "an error of 0.44 eV, against a bar of 0.40 and 0.38 for predicting no change", "work of separation": "an error in a change of 1.04 J/m², against a bar of 0.45 and 0.54 for predicting no change"}}, "known_limit": "Against measurements of liquid metals on crystals with a gap, this method's works of separation did worse than predicting no change. They are those of ideal, clean faces, and can be many times the measured ones, above all on diamond, SiC and nitrides. Our DFT code often warns that a k-mesh, which is shifted off Γ, lacks the crystal's symmetry. For 107 bulk crystals with that warning, the HSE06 gaps were within 0.1 eV of VASP's. Its effect on the slabs is untested.", "warnings": ["Nothing tests how far the two crystals would react in time, or whether this interface could be grown. Other faces, endings or oxygen contents can give very different values."], "caution": "Some of these results are doubtful; see the notes after them.", "substrate": {"formula": "P", "space_group": "Cmce", "lattice_lengths_A": [3.287, 10.659, 4.484], "face": "(010)", "cells_in_the_ending": 1, "outer_planes_before_relaxing": "P₂, P₂ at 2.1 Å", "hse06_gap_eV": 0.39, "r2scan_rvv10_gap_without_spin_orbit_coupling_eV": 0.01, "spin_orbit_coupling_included": false, "bare_ionisation_energy_eV": 4.66, "bare_electron_affinity_eV": 4.27}, "film": {"formula": "RhSi", "space_group": "P2_13", "lattice_lengths_A": [4.678, 4.678, 4.678], "face": "(110)", "cells_in_the_ending": 1, "outer_planes_before_relaxing": "Si, RhSi at 0.6 Å, Rh at 1.2 Å, Rh at 1.6 Å", "on_the_relaxed_bare_face": "each element's outermost atom lies at a depth of 0.0 Å for Si and 0.6 Å for Rh", "note": "The lattice lengths are the unstrained crystal's, and the bare levels the strained film's.", "bare_work_function_eV": 5.08}, "fit": "1 cell of RhSi(110) on 2 of P(010), with [001] along [001], in 29.5 Å² and 72 atoms; the film is strained by −0.6% and −4.2% in the plane and +2.7% along its normal", "values": {"electron_barrier_eV": 0.33, "hole_barrier_eV": 0.06, "work_of_separation_J_per_m2": 0.98, "shortest_distance_across_A": 2.32, "interface_dipole_eV": 0.48}, "standard_errors": {"electron_barrier_eV": 0.2, "hole_barrier_eV": 0.2, "interface_dipole_eV": 0.2}, "definitions": {"electron_barrier_eV": "The substrate's conduction edge less the Fermi level.", "hole_barrier_eV": "The Fermi level less the substrate's valence edge.", "work_of_separation_J_per_m2": "The energy to part the interface into two relaxed slabs, with the film still strained.", "shortest_distance_across_A": "The shortest distance between an atom of the substrate and one of the film.", "interface_dipole_eV": "How far joining raises the film's levels against the substrate's, from where a common vacuum level puts them.", "standard_errors": "Rough allowances for tied endings, a field in a slab, charge in r²SCAN's bands or a semimetal's gap on the k-mesh. They aren't statistical, and leave out the method's own error."}, "search": ["the learned potential PET-MAD, with D3's dispersion, relaxed 32 placings, and has a work of separation of 1.22 J/m² for this one", "P ends, before relaxing and in one cell of its face, in P₂, P₂ at 2.1 Å", "RhSi ends, before relaxing and in one cell of its face, in Si, RhSi at 0.6 Å, Rh at 1.2 Å, Rh at 1.6 Å", "RhSi is chiral, and the search may have laid it in either hand"], "other_endings": [], "bonding": "shortest distance across 2.32 Å (Rh–P, the film's atom first); contacts within 1.17 times their covalent radii and 0.7 Å of both atoms' shortest: Rh–P 3.4 per nm² at 2.32 Å, Si–P 3.4 per nm² at 2.34 Å", "structure": {"cell_A": [[0.0, 4.484, 0.0], [-6.574, 0.0, 0.0], [0.0, 0.0, 51.2]], "symbols": "P P P P P P P P P P P P P P P P P P P P P P P P P P P P P P P P P P P P P P P P Si Rh Si Rh Rh Rh Si Si Si Rh Si Rh Rh Rh Si Si Si Rh Si Rh Rh Rh Si Si Si Rh Si Rh Rh Rh Si Si", "substrate_atoms": 40, "positions_from_the_learned_potential_A": [[-1.65, 1.89, 6.54], [-3.3, 0.44, 6.54], [-1.65, 2.67, 8.63], [-3.3, 4.14, 8.63], [-3.29, 1.85, 11.85], [-1.64, 0.39, 11.85], [-3.29, 2.63, 13.96], [-1.64, 4.1, 13.96], [-1.64, 1.85, 17.18], [-3.29, 0.39, 17.18], [-1.64, 2.63, 19.29], [-3.29, 4.1, 19.29], [-3.29, 1.85, 22.51], [-1.64, 0.39, 22.51], [-3.29, 2.63, 24.62], [-1.64, 4.1, 24.62], [-1.64, 1.57, 27.69], [-3.32, 0.13, 27.76], [-1.69, 2.49, 29.74], [-3.31, 3.96, 29.92], [-4.94, 1.89, 6.54], [-0.01, 0.44, 6.54], [-4.94, 2.67, 8.63], [-0.01, 4.14, 8.63], [0.0, 1.85, 11.85], [-4.93, 0.39, 11.85], [0.0, 2.63, 13.96], [-4.93, 4.1, 13.96], [-4.93, 1.85, 17.18], [0.0, 0.39, 17.18], [-4.93, 2.63, 19.29], [0.0, 4.1, 19.29], [0.0, 1.85, 22.51], [-4.93, 0.39, 22.51], [0.0, 2.63, 24.62], [-4.93, 4.1, 24.62], [-4.92, 1.67, 27.81], [-6.53, 0.18, 27.89], [-4.85, 2.38, 29.95], [-6.56, 3.84, 30.03], [-2.67, 4.36, 44.66], [-3.29, 2.14, 44.12], [-5.29, 3.43, 44.1], [-5.8, 1.14, 43.42], [-0.96, 3.44, 43.24], [-3.52, 4.33, 42.37], [-1.5, 1.23, 42.66], [-4.23, 2.07, 41.85], [-5.9, 4.31, 41.43], [-6.57, 2.1, 40.81], [-1.99, 3.46, 40.81], [-2.6, 1.2, 40.09], [-4.28, 3.45, 39.76], [-0.32, 4.34, 39.1], [-4.86, 1.24, 39.09], [-0.98, 2.08, 38.49], [-2.59, 4.32, 38.05], [-3.25, 2.1, 37.43], [-5.28, 3.48, 37.45], [-5.87, 1.21, 36.76], [-0.97, 3.45, 36.41], [-3.58, 4.34, 35.76], [-1.57, 1.22, 35.73], [-4.24, 2.08, 35.12], [-5.87, 4.31, 34.66], [-0.0, 2.09, 34.08], [-2.03, 3.46, 33.98], [-2.62, 1.17, 33.41], [-4.28, 3.41, 33.11], [-0.23, 4.38, 32.23], [-4.79, 1.23, 32.36], [-1.13, 2.06, 31.95]], "relaxed_positions_A": [[-1.65, 1.89, 6.54], [-3.3, 0.44, 6.54], [-1.65, 2.67, 8.63], [-3.3, 4.14, 8.63], [-3.29, 1.85, 11.85], [-1.64, 0.39, 11.85], [-3.29, 2.63, 13.96], [-1.64, 4.1, 13.96], [-1.64, 1.85, 17.18], [-3.29, 0.39, 17.18], [-1.64, 2.63, 19.29], [-3.29, 4.1, 19.29], [-3.29, 1.85, 22.51], [-1.64, 0.39, 22.51], [-3.29, 2.63, 24.62], [-1.64, 4.1, 24.62], [-1.67, 1.62, 27.69], [-3.34, 0.18, 27.75], [-1.73, 2.5, 29.79], [-3.33, 4.02, 29.94], [-4.94, 1.89, 6.54], [-0.01, 0.44, 6.54], [-4.94, 2.67, 8.63], [-0.01, 4.14, 8.63], [0.0, 1.85, 11.85], [-4.93, 0.39, 11.85], [0.0, 2.63, 13.96], [-4.93, 4.1, 13.96], [-4.93, 1.85, 17.18], [0.0, 0.39, 17.18], [-4.93, 2.63, 19.29], [0.0, 4.1, 19.29], [0.0, 1.85, 22.51], [-4.93, 0.39, 22.51], [0.0, 2.63, 24.62], [-4.93, 4.1, 24.62], [-4.96, 1.7, 27.78], [-6.57, 0.22, 27.85], [-4.89, 2.41, 29.94], [-6.6, 3.87, 30.06], [-2.63, 4.34, 44.76], [-3.26, 2.11, 44.22], [-5.26, 3.4, 44.19], [-5.77, 1.12, 43.51], [-0.92, 3.41, 43.34], [-3.49, 4.31, 42.47], [-1.47, 1.2, 42.76], [-4.2, 2.04, 41.94], [-5.87, 4.28, 41.53], [-6.53, 2.08, 40.9], [-1.95, 3.44, 40.9], [-2.57, 1.18, 40.18], [-4.25, 3.42, 39.86], [-0.28, 4.31, 39.2], [-4.82, 1.21, 39.19], [-0.94, 2.05, 38.58], [-2.56, 4.3, 38.14], [-3.21, 2.07, 37.53], [-5.25, 3.45, 37.54], [-5.84, 1.18, 36.86], [-0.93, 3.42, 36.48], [-3.55, 4.32, 35.83], [-1.53, 1.2, 35.82], [-4.22, 2.05, 35.2], [-5.87, 4.28, 34.75], [0.01, 2.05, 34.16], [-2.01, 3.46, 34.05], [-2.59, 1.16, 33.47], [-4.27, 3.38, 33.19], [-0.22, 4.37, 32.32], [-4.77, 1.2, 32.46], [-1.08, 2.06, 32.0]], "largest_force_eV_per_A": 0.063}, "notes_on_the_results": {"warnings": ["r²SCAN all but closes P's gap, so its edges are less sure.", "The Fermi level has reached r²SCAN's own valence band, whose carriers hold it back, so the barriers are less sure. The edges are read just behind the relaxed atoms."]}, "run_times": ["structure search with the learned potential PET-MAD and D3 (72 atoms): 101 s on 16 vCPUs (AMD EPYC).", "r²SCAN+rVV10 potentials and edges of a bulk crystal in our DFT code (4 atoms): 6 s on 16 vCPUs (AMD EPYC).", "HSE06 band edges of a bulk crystal in our DFT code (4 atoms): 7 s on 16 vCPUs (AMD EPYC).", "r²SCAN+rVV10 relaxation of a slab in our DFT code, 3 runs (32 to 72 atoms): 58 to 216 s each on 16 vCPUs (Intel Xeon).", "r²SCAN+rVV10 single point of a slab in our DFT code, 3 runs (32 to 72 atoms): 47 to 133 s each on 16 vCPUs (AMD EPYC, Intel Xeon)."]}